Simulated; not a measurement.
{"subject": "Diffusion of Sn along the Σ3 (111)[1-10] symmetric tilt boundary of Mo (bcc)", "series": ["Solutes and the host's own atoms diffusing along the Σ3 (111)[1-10] symmetric tilt boundary of Mo (bcc), in which the moving element changes", "Diffusion of Sn along grain boundaries of Mo (bcc), in which the boundary changes", "Diffusion of Sn along the Σ3 (111)[1-10] symmetric tilt boundary of metals, in which the host changes"], "method": "Plane-wave PAW r²SCAN, at a cutoff of 450 eV, with no spin–orbit coupling, zero-point energy, tunnelling or entropy. The periodic cell has 120 sites and one defect, 8.9 Å from its images. Its size is fixed, as are the atoms at its second boundary, 13.9 Å away. The perfect crystal's cell has 128 sites, and meshes that are about as dense. A learned potential proposed the defect's forms and the hops between them, some of several atoms at once, within about 4.5 Å of the boundary. An optimiser of ours then relaxed on r²SCAN's forces the forms that might be lowest, and the forms and saddles of the lowest routes, aiming at 0.03 eV/Å, on 6 k-points and with a Gaussian smearing of 0.25 eV. Those runs had no spin. It passed by those of the host's hops that the potential, corrected by the case's DFT results, put about 0.3 eV or more under their route's top. Hops in which atoms pass from site to site in a ring round the cell were left out. Each relaxed hop was traced from end to end, in steps that move no atom by more than about 1 Å, so a short one may have no points but its ends and its top. No frequencies were calculated. Each energy is a single point on 30 k-points, with a search for lower electronic states, extrapolated from a smearing of 0.15 eV. There the program solves a few k-points and interpolates to the rest, and the search's trials take a coarser mesh. The other methods are such single points on r²SCAN's deciding structures, on 30 k-points, scaled to their own volume of Mo: PBEsol (300 eV, lengths × 0.9932) and RPBE (300 eV, lengths × 1.008). Lengths, charges and moments are r²SCAN's. A route is a chain of hops that carries Sn on without end, at least partly along the named direction, and its migration barrier is its highest point over that defect's lowest form. A guest and its vacancy or extra atom travel together, within about half the cell's width, so routes on which they part are left out. Each activation energy counts from the lowest state in its own cell, so where the boundary binds the mover it can have a higher one than the crystal and still carry more. An activation energy adds the cost of forming that defect from the lowest state of Sn in the same cell, with the host's atoms taken from or given to the perfect crystal.", "known_errors": "In random cases without a gap, a second search, twice as hard and on another potential, changed the easiest direction's value by 0.03 eV on average (2% of the mean value), and by over 0.1 eV in 4 of 32, and the other direction's by 0.02 eV on average (1% of the mean value), and by over 0.1 eV in 3 of 32. In tests, mostly of metals' grain boundaries, a new search in a cell of about twice the area changed the easiest direction's value by 0.15 eV on average (8% of the mean value), and by over 0.1 eV in 7 of 12, and the other direction's by 0.13 eV on average (6% of the mean value), and by over 0.1 eV in 3 of 11. One ordered boundary or interface at 0 K isn't a real one, which is more disordered and has many routes.", "lab_check": "This sort missed its lab check, of activation energies in metals. Differences between guests in one metal were off by 0.41 eV, or 148% of their measured size. Differences between metals' self-diffusion were off by 0.50 eV, or 54% of their measured size. Most guests' measurements are of the triple product, which includes segregation, and were compared with the route's top over the guest in the perfect crystal. The median of three of our higher-energy boundaries stood for a polycrystal. Each was taken in its easiest direction, though a real polycrystal needs the harder ones too.", "clean_boundary": {"method": "r²SCAN", "crystal": "bcc", "sigma": 3, "disorientation_deg": 60.0, "energy_J_m2": 2.026, "excess_volume_A": 0.26, "work_of_separation_J_m2": 4.41, "roomiest_hole_radius_A": 2.1, "roomiest_hole_radius_in_the_bulk_A": 1.76, "repeat_in_coincidence_cells": 1, "found_by": "A search of 2,861 trials on interatomic potentials, ranked by the learned PET-MAD, varied the grains' slide, the boundary's number of atoms and its repeat, at the crystal's composition. r²SCAN relaxed the lowest candidates, and this is the lowest of those that ended soundly, or the simplest that ties with it. Another form lies within 3% of its energy."}, "in_the_perfect_crystal": [{"defect": "Sn on a site", "searched": {"PET-MAD": {"starts": 5, "forms": 1}, "r²SCAN": {"forms": 1}}, "forms": [{"form": "A", "Sn": {"neighbours_A": {"Mo": [2.8, 2.8, 2.8, 2.8, 2.8, 2.8, 2.8, 2.8, 3.14, 3.14, 3.14, 3.14, 3.14, 3.14]}, "next_atom_beyond_those_A": 4.47, "Voronoi_volume_A3": 16.5, "from_the_nearest_Mo_site_A": 0.0, "Bader_charge_e": -0.22}, "over_the_lowest_form_eV": {"r²SCAN": 0.0}}], "lowest_form_over_the_lowest_state_of_Sn_here_eV": {"r²SCAN": 0.0, "PBEsol": 0.0, "RPBE": 0.0}}, {"defect": "Sn in place of Mo, with one Mo vacancy", "searched": {"PET-MAD": {"starts": 25, "forms": 6, "paths": 15}, "r²SCAN": {"forms": 2, "paths": 2}}, "forms": [{"form": "A", "Sn": {"neighbours_A": {"Mo": [2.75, 2.75, 2.75, 2.87, 2.87, 2.87, 3.0, 3.0, 3.0, 3.01, 3.29, 3.29, 3.3]}, "next_atom_beyond_those_A": 4.22, "Voronoi_volume_A3": 18.6, "from_the_nearest_Mo_site_A": 0.28, "Bader_charge_e": -0.2}, "emptiest_Mo_site_before_it_was_emptied": {"neighbours_A": {"Mo": [2.73, 2.73, 2.73, 2.73, 2.73, 2.73, 2.73, 2.73, 3.15, 3.15, 3.15, 3.15, 3.15, 3.15]}, "next_atom_beyond_those_A": 4.46, "Voronoi_volume_A3": 15.6}, "nearest_atom_to_that_site_now_A": 2.45, "Sn_to_that_A": 2.45, "over_the_lowest_form_eV": {"r²SCAN": 0.0}}, {"form": "B", "Sn": {"neighbours_A": {"Mo": [2.8, 2.8, 2.8, 2.8, 2.8, 2.8, 2.81, 2.81, 3.12, 3.12, 3.12, 3.13, 3.15, 3.15]}, "next_atom_beyond_those_A": 4.45, "Voronoi_volume_A3": 16.5, "from_the_nearest_Mo_site_A": 0.02, "Bader_charge_e": -0.22}, "emptiest_Mo_site_before_it_was_emptied": {"neighbours_A": {"Mo": [2.73, 2.73, 2.73, 2.73, 2.73, 2.73, 2.73, 2.73, 3.15, 3.15, 3.15, 3.15, 3.15, 3.15]}, "next_atom_beyond_those_A": 4.46, "Voronoi_volume_A3": 15.6}, "nearest_atom_to_that_site_now_A": 2.68, "Sn_to_that_A": 4.43, "over_the_lowest_form_eV": {"r²SCAN": 0.63}}], "lowest_form_over_the_lowest_state_of_Sn_here_eV": {"r²SCAN": 2.4, "PBEsol": 2.34, "RPBE": 2.13}, "main_hops": [{"hop": 1, "between_forms": ["A", "A"], "atoms_that_move_A": [["Sn", 2.18]], "Sn_at_the_top": {"neighbours_A": {"Mo": [2.72, 2.72, 2.72, 2.72, 2.72, 2.72]}, "next_atom_beyond_those_A": 3.41, "Voronoi_volume_A3": 20.2, "Bader_charge_e": -0.08}, "top_over_its_two_ends_eV": {"r²SCAN": [0.61, 0.61]}, "top_over_the_lowest_form_eV": {"r²SCAN": 0.61}}, {"hop": 2, "between_forms": ["A", "B"], "atoms_that_move_A": [["Mo", 2.67]], "Mo_at_the_top": {"neighbours_A": {"Mo": [2.63, 2.67, 2.67, 2.7, 2.7, 2.78, 3.18, 3.18], "Sn": [3.08]}, "next_atom_beyond_those_A": 3.58, "Voronoi_volume_A3": 19.2, "Bader_charge_e": 0.11}, "top_over_its_two_ends_eV": {"r²SCAN": [1.75, 1.12]}, "top_over_the_lowest_form_eV": {"r²SCAN": 1.75}}], "lowest_route_in_any_direction": {"hops_in_a_repeat": 7, "repeat_A": 2.74, "highest_hop": 2, "migration_barrier_eV": {"r²SCAN": 1.75, "PBEsol": 1.65, "RPBE": 1.58}}}, {"defect": "Sn as an interstitial, or on a site beside an interstitial Mo atom", "not_calculated": "The learned potential put this defect's forms, and any routes that it found, over 1 eV above another's."}], "at_the_boundary": [{"defect": "Sn on a site", "searched": {"PET-MAD": {"starts": 25, "forms": 9}, "r²SCAN": {"forms": 1}}, "forms": [{"form": "A", "Sn": {"height_A": 0.01, "neighbours_A": {"Mo": [2.85, 2.86, 2.89, 2.89, 2.9, 2.91, 2.96, 2.97, 3.14, 3.15, 3.23, 3.25, 3.32, 3.33]}, "next_atom_beyond_those_A": 4.45, "Voronoi_volume_A3": 19.0, "from_the_nearest_Mo_site_A": 0.0, "Bader_charge_e": -0.19}, "over_the_lowest_form_eV": {"r²SCAN": 0.0}}], "lowest_form_over_the_lowest_state_of_Sn_here_eV": {"r²SCAN": 0.0, "PBEsol": 0.0, "RPBE": 0.0}}, {"defect": "Sn in place of Mo, with one Mo vacancy", "searched": {"PET-MAD": {"starts": 261, "forms": 235, "paths": 526}, "r²SCAN": {"forms": 35, "paths": 26, "further_tops_looked_at": 42}}, "forms": [{"form": "A", "Sn": {"height_A": 1.4, "neighbours_A": {"Mo": [2.81, 2.83, 2.83, 2.84, 2.87, 2.88, 3.13, 3.13, 3.18, 3.24, 3.33, 3.41]}, "next_atom_beyond_those_A": 3.65, "Voronoi_volume_A3": 19.8, "from_the_nearest_Mo_site_A": 0.6, "Bader_charge_e": -0.14}, "emptiest_Mo_site_before_it_was_emptied": {"height_A": 1.22, "neighbours_A": {"Mo": [2.44, 2.57, 2.66, 2.67, 2.67, 2.74, 2.83, 2.96, 3.05, 3.05, 3.05]}, "next_atom_beyond_those_A": 3.89, "Voronoi_volume_A3": 15.4}, "nearest_atom_to_that_site_now_A": 2.2, "Sn_to_that_A": 2.31, "host_atoms_well_off_their_sites": 3, "over_the_lowest_form_eV": {"r²SCAN": 0.0}}, {"form": "B", "Sn": {"height_A": 1.29, "neighbours_A": {"Mo": [2.8, 2.81, 2.82, 2.84, 2.85, 2.89, 3.05, 3.11, 3.21, 3.28, 3.37, 3.38]}, "next_atom_beyond_those_A": 3.63, "Voronoi_volume_A3": 19.6, "from_the_nearest_Mo_site_A": 0.89, "Bader_charge_e": -0.16}, "emptiest_Mo_site_before_it_was_emptied": {"height_A": 1.22, "neighbours_A": {"Mo": [2.44, 2.57, 2.66, 2.67, 2.67, 2.74, 2.83, 2.96, 3.05, 3.05, 3.05]}, "next_atom_beyond_those_A": 3.89, "Voronoi_volume_A3": 15.4}, "nearest_atom_to_that_site_now_A": 1.94, "Sn_to_that_A": 1.94, "host_atoms_well_off_their_sites": 3, "over_the_lowest_form_eV": {"r²SCAN": 0.05}}, {"form": "C", "Sn": {"height_A": 1.29, "neighbours_A": {"Mo": [2.77, 2.8, 2.83, 2.84, 2.85, 2.89, 3.07, 3.08, 3.22, 3.28, 3.39, 3.45]}, "next_atom_beyond_those_A": 3.66, "Voronoi_volume_A3": 19.6, "from_the_nearest_Mo_site_A": 0.9, "Bader_charge_e": -0.16}, "emptiest_Mo_site_before_it_was_emptied": {"height_A": 1.22, "neighbours_A": {"Mo": [2.44, 2.57, 2.66, 2.67, 2.67, 2.74, 2.83, 2.96, 3.05, 3.05, 3.05]}, "next_atom_beyond_those_A": 3.89, "Voronoi_volume_A3": 15.4}, "nearest_atom_to_that_site_now_A": 1.93, "Sn_to_that_A": 1.93, "host_atoms_well_off_their_sites": 2, "over_the_lowest_form_eV": {"r²SCAN": 0.12}}, {"form": "D", "Sn": {"height_A": 1.44, "neighbours_A": {"Mo": [2.8, 2.8, 2.83, 2.83, 2.84, 2.85, 3.03, 3.06, 3.23, 3.3, 3.4]}, "next_atom_beyond_those_A": 3.53, "Voronoi_volume_A3": 19.6, "from_the_nearest_Mo_site_A": 0.67, "Bader_charge_e": -0.16}, "emptiest_Mo_site_before_it_was_emptied": {"height_A": 1.22, "neighbours_A": {"Mo": [2.44, 2.57, 2.66, 2.67, 2.67, 2.74, 2.83, 2.96, 3.05, 3.05, 3.05]}, "next_atom_beyond_those_A": 3.89, "Voronoi_volume_A3": 15.4}, "nearest_atom_to_that_site_now_A": 2.13, "Sn_to_that_A": 2.13, "host_atoms_well_off_their_sites": 2, "over_the_lowest_form_eV": {"r²SCAN": 0.19}}, {"form": "E", "Sn": {"height_A": 1.19, "neighbours_A": {"Mo": [2.75, 2.75, 2.75, 2.86, 2.89, 2.91, 2.98, 3.04, 3.11, 3.13, 3.34, 3.42]}, "next_atom_beyond_those_A": 3.45, "Voronoi_volume_A3": 18.4, "from_the_nearest_Mo_site_A": 0.75, "Bader_charge_e": -0.1}, "emptiest_Mo_site_before_it_was_emptied": {"height_A": 1.22, "neighbours_A": {"Mo": [2.44, 2.57, 2.66, 2.67, 2.67, 2.74, 2.83, 2.96, 3.05, 3.05, 3.05]}, "next_atom_beyond_those_A": 3.89, "Voronoi_volume_A3": 15.4}, "nearest_atom_to_that_site_now_A": 2.16, "Sn_to_that_A": 4.98, "host_atoms_well_off_their_sites": 2, "over_the_lowest_form_eV": {"r²SCAN": 0.57}}, {"form": "F", "Sn": {"height_A": 1.35, "neighbours_A": {"Mo": [2.58, 2.59, 2.78, 2.84, 2.85, 2.97, 2.99, 3.01, 3.01, 3.03, 3.03]}, "next_atom_beyond_those_A": 4.03, "Voronoi_volume_A3": 17.4, "from_the_nearest_Mo_site_A": 0.18, "Bader_charge_e": -0.43}, "emptiest_Mo_site_before_it_was_emptied": {"height_A": 1.22, "neighbours_A": {"Mo": [2.44, 2.57, 2.66, 2.67, 2.67, 2.74, 2.83, 2.96, 3.05, 3.05, 3.05]}, "next_atom_beyond_those_A": 3.89, "Voronoi_volume_A3": 15.4}, "nearest_atom_to_that_site_now_A": 1.73, "Sn_to_that_A": 4.39, "host_atoms_well_off_their_sites": 3, "over_the_lowest_form_eV": {"r²SCAN": 0.8}}], "lowest_form_over_the_lowest_state_of_Sn_here_eV": {"r²SCAN": 1.01, "PBEsol": 0.84, "RPBE": 0.84}, "main_hops": [{"hop": 1, "between_forms": ["one that isn't listed", "F"], "atoms_that_move_A": [["Mo", 1.98], ["Mo", 1.8], ["Mo", 1.24], ["Mo", 0.82], ["Mo", 0.81]], "Mo_at_the_top": {"height_A": 1.36, "neighbours_A": {"Mo": [2.66, 2.67, 2.7, 2.72, 2.73, 2.74, 2.77, 3.03, 3.07, 3.11, 3.3, 3.4]}, "next_atom_beyond_those_A": 4.04, "Voronoi_volume_A3": 16.9, "Bader_charge_e": 0.05}, "top_over_the_lowest_form_eV": {"r²SCAN": 1.0}}, {"hop": 2, "between_forms": ["F", "C"], "atoms_that_move_A": [["Sn", 1.96], ["Mo", 1.83], ["Mo", 1.06], ["Mo", 0.84]], "Sn_at_the_top": {"height_A": 1.35, "neighbours_A": {"Mo": [2.62, 2.62, 2.74, 2.77, 2.82, 2.83, 2.88, 3.03, 3.07]}, "next_atom_beyond_those_A": 3.45, "Voronoi_volume_A3": 17.9, "Bader_charge_e": -0.36}, "top_over_its_two_ends_eV": {"r²SCAN": [0.23, 0.91]}, "top_over_the_lowest_form_eV": {"r²SCAN": 1.03}}, {"hop": 3, "between_forms": ["one that isn't listed", "E"], "atoms_that_move_A": [["Mo", 1.83], ["Mo", 1.18], ["Mo", 1.07], ["Mo", 0.88]], "Mo_at_the_top": {"height_A": 1.39, "neighbours_A": {"Mo": [2.62, 2.63, 2.68, 2.7, 2.79, 2.8, 2.95, 2.98]}, "next_atom_beyond_those_A": 3.33, "Voronoi_volume_A3": 18.1, "Bader_charge_e": 0.07}, "top_over_the_lowest_form_eV": {"r²SCAN": 1.04}}, {"hop": 4, "between_forms": ["E", "D"], "atoms_that_move_A": [["Mo", 2.39], ["Mo", 2.35]], "Mo_at_the_top": {"height_A": 1.38, "neighbours_A": {"Mo": [2.49, 2.52, 2.61, 2.69, 2.81, 2.9, 2.91, 3.04, 3.23, 3.24], "Sn": [2.85]}, "next_atom_beyond_those_A": 3.79, "Voronoi_volume_A3": 16.2, "Bader_charge_e": -0.14}, "top_over_its_two_ends_eV": {"r²SCAN": [0.5, 0.88]}, "top_over_the_lowest_form_eV": {"r²SCAN": 1.07}}], "lowest_route_along_[1-10]": {"hops_in_a_repeat": 8, "repeat_A": {"[1-10]": 2.23, "[11-2]": 3.86}, "highest_hop": 4, "migration_barrier_eV": {"r²SCAN": 1.07, "PBEsol": 1.02, "RPBE": 0.97}}, "lowest_route_along_[11-2]": {"hops_in_a_repeat": 8, "repeat_A": {"[1-10]": 2.23, "[11-2]": 3.86}, "highest_hop": 4, "migration_barrier_eV": {"r²SCAN": 1.07, "PBEsol": 1.02, "RPBE": 0.97}}}, {"defect": "Sn as an interstitial, or on a site beside an interstitial Mo atom", "searched": {"PET-MAD": {"starts": 208, "forms": 77, "paths": 1021}, "r²SCAN": {"forms": 11, "paths": 6, "further_tops_looked_at": 15}}, "forms": [{"form": "A", "Sn": {"height_A": 2.7, "neighbours_A": {"Mo": [2.73, 2.76, 2.76, 2.94, 2.95, 2.95, 2.96, 3.06, 3.07, 3.11, 3.11, 3.26, 3.26]}, "next_atom_beyond_those_A": 3.64, "Voronoi_volume_A3": 18.5, "from_the_nearest_Mo_site_A": 0.29, "Bader_charge_e": -0.18}, "Mo_atom_farthest_off_a_site": {"height_A": 0.34, "neighbours_A": {"Mo": [2.33, 2.5, 2.64, 2.67, 2.7, 2.78, 2.8, 2.89, 2.99, 3.0, 3.04]}, "next_atom_beyond_those_A": 3.38, "Voronoi_volume_A3": 14.7, "from_the_nearest_Mo_site_A": 1.59}, "Sn_to_that_A": 3.69, "host_atoms_well_off_their_sites": 4, "over_the_lowest_form_eV": {"r²SCAN": 0.0}}, {"form": "B", "Sn": {"height_A": 2.67, "neighbours_A": {"Mo": [2.73, 2.73, 2.78, 2.94, 2.96, 2.97, 2.99, 3.02, 3.07, 3.14, 3.17, 3.21, 3.22]}, "next_atom_beyond_those_A": 3.6, "Voronoi_volume_A3": 18.5, "from_the_nearest_Mo_site_A": 0.39, "Bader_charge_e": -0.18}, "Mo_atom_farthest_off_a_site": {"height_A": 0.36, "neighbours_A": {"Mo": [2.33, 2.51, 2.66, 2.67, 2.71, 2.8, 2.81, 2.84, 2.99, 3.03, 3.04]}, "next_atom_beyond_those_A": 3.48, "Voronoi_volume_A3": 14.8, "from_the_nearest_Mo_site_A": 1.56}, "Sn_to_that_A": 3.6, "host_atoms_well_off_their_sites": 4, "over_the_lowest_form_eV": {"r²SCAN": 0.02}}, {"form": "C", "Sn": {"height_A": 0.0, "neighbours_A": {"Mo": [2.73, 2.75, 2.76, 2.94, 2.95, 2.96, 2.97, 3.06, 3.07, 3.11, 3.11, 3.26, 3.26]}, "next_atom_beyond_those_A": 3.66, "Voronoi_volume_A3": 18.5, "from_the_nearest_Mo_site_A": 0.22, "Bader_charge_e": -0.18}, "Mo_atom_farthest_off_a_site": {"height_A": 0.0, "neighbours_A": {"Mo": [2.34, 2.34, 2.63, 2.63, 2.82, 2.83, 2.93, 2.94, 2.94, 2.95], "Sn": [2.73]}, "next_atom_beyond_those_A": 3.89, "Voronoi_volume_A3": 14.2, "from_the_nearest_Mo_site_A": 1.91}, "Sn_to_that_A": 2.73, "host_atoms_well_off_their_sites": 1, "over_the_lowest_form_eV": {"r²SCAN": 0.16}}, {"form": "D", "Sn": {"height_A": 2.68, "neighbours_A": {"Mo": [2.48, 2.48, 2.76, 2.76, 2.76, 2.83, 2.84, 2.87, 2.88, 2.93, 2.94]}, "next_atom_beyond_those_A": 3.87, "Voronoi_volume_A3": 15.2, "from_the_nearest_Mo_site_A": 0.79, "Bader_charge_e": -0.36}, "Mo_atom_farthest_off_a_site": {"height_A": 0.21, "neighbours_A": {"Mo": [2.43, 2.63, 2.65, 2.67, 2.83, 2.87, 2.89, 2.95, 2.96, 2.97], "Sn": [2.48]}, "next_atom_beyond_those_A": 3.59, "Voronoi_volume_A3": 14.8, "from_the_nearest_Mo_site_A": 1.71}, "Sn_to_that_A": 2.48, "host_atoms_well_off_their_sites": 4, "over_the_lowest_form_eV": {"r²SCAN": 1.08}}], "lowest_form_over_the_lowest_state_of_Sn_here_eV": {"r²SCAN": 1.11, "PBEsol": 1.09, "RPBE": 1.04}, "main_hops": [{"hop": 1, "between_forms": ["D", "A"], "atoms_that_move_A": [["Sn", 2.47], ["Mo", 2.42]], "Sn_at_the_top": {"height_A": 2.73, "neighbours_A": {"Mo": [2.6, 2.61, 2.62, 2.63, 2.66, 2.74, 2.75, 3.12, 3.23, 3.23, 3.29]}, "next_atom_beyond_those_A": 3.87, "Voronoi_volume_A3": 17.0, "Bader_charge_e": -0.27}, "top_over_its_two_ends_eV": {"r²SCAN": [0.85, 1.92]}, "top_over_the_lowest_form_eV": {"r²SCAN": 1.92}}, {"hop": 2, "between_forms": ["A", "D"], "atoms_that_move_A": [["Sn", 2.46], ["Mo", 2.43]], "Sn_at_the_top": {"height_A": 2.65, "neighbours_A": {"Mo": [2.6, 2.6, 2.62, 2.63, 2.67, 2.75, 2.75, 3.14, 3.22, 3.22, 3.29]}, "next_atom_beyond_those_A": 3.86, "Voronoi_volume_A3": 16.9, "Bader_charge_e": -0.27}, "top_over_its_two_ends_eV": {"r²SCAN": [1.93, 0.85]}, "top_over_the_lowest_form_eV": {"r²SCAN": 1.93}}], "lowest_route_along_[1-10]": {"hops_in_a_repeat": 2, "repeat_A": {"[1-10]": 2.23, "[11-2]": 3.86}, "highest_hop": 2, "migration_barrier_eV": {"r²SCAN": 1.93, "PBEsol": 1.94, "RPBE": 1.8}}, "lowest_route_along_[11-2]": {"hops_in_a_repeat": 2, "repeat_A": {"[1-10]": 2.23, "[11-2]": 3.86}, "highest_hop": 2, "migration_barrier_eV": {"r²SCAN": 1.93, "PBEsol": 1.94, "RPBE": 1.8}}}], "result": {"in the perfect crystal": {"carried_in_r²SCAN_by": "Sn in place of Mo, with one Mo vacancy", "activation_energy_eV": {"r²SCAN": 4.16, "PBEsol": 3.99, "RPBE": 3.71}}, "along [1-10]": {"carried_in_r²SCAN_by": "Sn in place of Mo, with one Mo vacancy", "activation_energy_eV": {"r²SCAN": 2.08, "PBEsol": 1.85, "RPBE": 1.81}}, "along [11-2]": {"carried_in_r²SCAN_by": "Sn in place of Mo, with one Mo vacancy", "activation_energy_eV": {"r²SCAN": 2.08, "PBEsol": 1.85, "RPBE": 1.81}}, "segregation_energy_eV_negative_if_bound": {"r²SCAN": -1.12, "PBEsol": -0.99, "RPBE": -1.04}, "easiest_top_over_the_lowest_state_in_the_perfect_crystal_eV": {"r²SCAN": 0.96, "PBEsol": 0.87, "RPBE": 0.77}, "easiest_direction_less_the_perfect_crystal_eV": {"r²SCAN": -2.08, "PBEsol": -2.14, "RPBE": -1.9}, "agreement": "The methods agree on the sign. In r²SCAN, PBEsol and RPBE the activation energy is lower along the boundary. They span 0.24 eV, or 11% of the largest.", "with_the_segregation_energy_counted": {"about": "That difference plus the segregation energy is the change in the activation energy of the flux of Sn, while it's dilute and in equilibrium with the perfect crystal. A strongly bound one soon fills its sites, and then gains less.", "easiest_direction_less_the_perfect_crystal_eV": {"r²SCAN": -3.2, "PBEsol": -3.12, "RPBE": -2.94}, "agreement": "The methods agree on the sign. In r²SCAN, PBEsol and RPBE that flux has a lower activation energy along the boundary. They span 0.26 eV, or 8% of the largest."}, "log10_rates": {"about": "The common logarithm of (kT/h) exp(−E/kT), per second, with that activation energy as E. The prefactor is assumed, and entropies and correlation are left out, so it may be off by a few powers of ten.", "at_100_C": {"easiest direction": {"r²SCAN": -15.2, "PBEsol": -12.1, "RPBE": -11.6, "spread": 3.6}, "perfect crystal": {"r²SCAN": -43.3, "PBEsol": -41.0, "RPBE": -37.2, "spread": 6.1}}, "at_400_C": {"easiest direction": {"r²SCAN": -2.4, "PBEsol": -0.7, "RPBE": -0.4, "spread": 2.0}, "perfect crystal": {"r²SCAN": -18.0, "PBEsol": -16.7, "RPBE": -14.6, "spread": 3.4}}}}, "structures": {"of": "Sn in place of Mo, with one Mo vacancy, at the boundary, relaxed in r²SCAN", "cell_A": [[8.9117, 0.0, 0.0], [4.4559, 7.7178, 0.0], [0.0, 0.0, 27.8113]], "boundary_at_z_A": 13.91, "symbols": "Mo Mo Mo Mo Mo Mo Mo Mo Mo Mo Mo Mo Mo Mo Mo Mo Mo Mo Mo Mo Mo Mo Mo Mo Mo Mo Mo Mo Mo Mo Mo Mo Mo Mo Mo Mo Mo Mo Mo Mo Mo Mo Mo Mo Mo Mo Mo Mo Mo Mo Mo Mo Mo Mo Mo Mo Mo Mo Mo Mo Mo Mo Mo Mo Mo Mo Mo Mo Mo Mo Mo Mo Mo Mo Mo Mo Mo Mo Mo Mo Mo Mo Mo Mo Mo Mo Mo Mo Mo Mo Mo Mo Mo Mo Mo Mo Mo Mo Mo Mo Mo Mo Mo Mo Mo Mo Mo Mo Mo Mo Mo Mo Mo Mo Mo Mo Mo Mo Sn", "lowest_form_A": [[3.34, 1.93, 0.01], [1.06, 0.78, 1.22], [5.52, 3.34, 1.92], [5.62, 3.09, 25.91], [1.17, 0.51, 26.6], [5.57, 5.79, 0.01], [3.29, 4.64, 1.22], [7.74, 7.2, 1.92], [7.85, 6.95, 25.91], [3.4, 4.37, 26.6], [7.8, 1.93, 0.01], [5.51, 0.78, 1.22], [9.97, 3.34, 1.92], [10.08, 3.09, 25.91], [5.63, 0.51, 26.6], [10.03, 5.79, 0.01], [7.74, 4.64, 1.22], [12.2, 7.2, 1.92], [12.31, 6.95, 25.91], [7.85, 4.37, 26.6], [3.28, 2.06, 2.87], [1.06, 0.77, 3.8], [5.51, 3.35, 4.7], [3.28, 2.05, 5.61], [1.05, 0.76, 6.53], [5.5, 3.33, 7.45], [3.28, 2.05, 8.36], [1.04, 0.76, 9.27], [5.5, 3.33, 10.17], [3.27, 2.04, 11.09], [1.04, 0.74, 12.01], [5.48, 3.32, 12.88], [3.28, 2.03, 13.8], [7.75, 4.59, 14.74], [3.38, 1.9, 16.59], [5.67, 3.1, 17.84], [1.17, 0.52, 18.5], [3.41, 1.81, 19.46], [5.63, 3.1, 20.41], [1.18, 0.51, 21.29], [3.41, 1.8, 22.21], [5.63, 3.08, 23.13], [1.17, 0.52, 24.02], [3.4, 1.8, 24.96], [5.51, 5.92, 2.86], [3.29, 4.63, 3.8], [7.74, 7.2, 4.69], [5.51, 5.91, 5.61], [3.28, 4.62, 6.53], [7.74, 7.2, 7.45], [5.5, 5.91, 8.36], [3.28, 4.63, 9.27], [7.73, 7.18, 10.17], [5.49, 5.91, 11.12], [3.28, 4.62, 12.01], [7.72, 7.19, 12.88], [5.46, 5.92, 13.87], [7.73, 7.17, 15.4], [3.3, 4.72, 14.86], [5.61, 5.75, 16.67], [7.87, 6.94, 17.83], [3.41, 4.41, 18.48], [5.6, 5.69, 19.42], [7.86, 6.96, 20.41], [3.41, 4.39, 21.29], [5.62, 5.67, 22.2], [7.86, 6.95, 23.13], [3.4, 4.38, 24.02], [5.63, 5.66, 24.95], [7.74, 2.06, 2.86], [5.51, 0.77, 3.8], [9.96, 3.34, 4.69], [7.74, 2.06, 5.61], [5.51, 0.76, 6.53], [9.96, 3.34, 7.45], [7.74, 2.04, 8.36], [5.51, 0.76, 9.29], [9.96, 3.33, 10.18], [7.74, 2.05, 11.1], [5.5, 0.75, 12.01], [9.99, 3.3, 12.89], [7.77, 2.04, 13.84], [0.95, 0.66, 14.88], [5.5, 3.31, 15.4], [7.86, 1.96, 16.73], [10.09, 3.1, 17.85], [5.65, 0.52, 18.54], [7.87, 1.79, 19.46], [10.1, 3.1, 20.41], [5.64, 0.52, 21.28], [7.86, 1.79, 22.2], [10.09, 3.09, 23.13], [5.63, 0.52, 24.03], [7.86, 1.79, 24.96], [9.97, 5.92, 2.86], [7.74, 4.63, 3.8], [12.19, 7.2, 4.7], [9.96, 5.91, 5.61], [7.74, 4.62, 6.54], [12.18, 7.2, 7.44], [9.97, 5.91, 8.36], [7.73, 4.62, 9.26], [12.19, 7.19, 10.19], [9.95, 5.89, 11.11], [7.72, 4.61, 12.02], [12.16, 7.19, 12.94], [9.97, 5.84, 13.82], [10.03, 3.28, 15.43], [10.01, 5.7, 16.71], [12.32, 6.99, 17.45], [7.86, 4.4, 18.61], [10.12, 5.68, 19.45], [12.32, 6.96, 20.32], [7.86, 4.39, 21.29], [10.1, 5.67, 22.2], [12.32, 6.95, 23.12], [7.86, 4.38, 24.03], [10.09, 5.66, 24.96], [5.92, 0.48, 15.31]], "top_of_the_easiest_route_A": [[3.34, 1.93, 0.01], [1.06, 0.78, 1.22], [5.52, 3.34, 1.92], [5.62, 3.09, 25.91], [1.17, 0.51, 26.6], [5.57, 5.79, 0.01], [3.29, 4.64, 1.22], [7.74, 7.2, 1.92], [7.85, 6.95, 25.91], [3.4, 4.37, 26.6], [7.8, 1.93, 0.01], [5.51, 0.78, 1.22], [9.97, 3.34, 1.92], [10.08, 3.09, 25.91], [5.63, 0.51, 26.6], [10.03, 5.79, 0.01], [7.74, 4.64, 1.22], [12.2, 7.2, 1.92], [12.31, 6.95, 25.91], [7.85, 4.37, 26.6], [3.28, 2.06, 2.87], [1.05, 0.76, 3.8], [5.5, 3.34, 4.7], [3.27, 2.05, 5.6], [1.04, 0.76, 6.53], [5.49, 3.33, 7.45], [3.27, 2.04, 8.36], [1.02, 0.75, 9.28], [5.48, 3.32, 10.2], [3.27, 2.04, 11.09], [1.02, 0.73, 11.97], [5.43, 3.34, 12.97], [3.26, 2.01, 13.82], [3.4, 1.92, 16.68], [5.68, 3.16, 17.57], [1.2, 0.53, 18.59], [3.46, 1.83, 19.45], [5.66, 3.1, 20.36], [1.2, 0.53, 21.28], [3.42, 1.81, 22.2], [5.64, 3.09, 23.12], [1.18, 0.52, 24.02], [3.41, 1.8, 24.95], [5.51, 5.92, 2.87], [3.28, 4.62, 3.8], [7.73, 7.2, 4.69], [5.5, 5.91, 5.61], [3.27, 4.62, 6.53], [7.72, 7.19, 7.45], [5.49, 5.9, 8.36], [3.26, 4.62, 9.28], [7.72, 7.17, 10.17], [5.48, 5.87, 11.1], [3.24, 4.6, 12.04], [7.67, 7.16, 12.82], [5.54, 5.84, 13.88], [8.16, 7.1, 15.29], [3.56, 4.41, 15.63], [5.6, 5.72, 16.68], [7.84, 6.95, 17.75], [3.44, 4.39, 18.57], [5.66, 5.66, 19.47], [7.88, 6.96, 20.38], [3.42, 4.38, 21.3], [5.64, 5.66, 22.21], [7.87, 6.95, 23.12], [3.41, 4.38, 24.02], [5.63, 5.66, 24.96], [7.74, 2.06, 2.87], [5.51, 0.76, 3.8], [9.96, 3.34, 4.69], [7.72, 2.05, 5.61], [5.5, 0.76, 6.53], [9.95, 3.33, 7.45], [7.71, 2.04, 8.36], [5.49, 0.76, 9.28], [9.94, 3.32, 10.17], [7.68, 2.05, 11.1], [5.48, 0.74, 12.04], [9.94, 3.29, 12.82], [7.74, 2.02, 13.85], [10.0, 3.35, 15.31], [5.56, 1.61, 15.21], [7.85, 1.89, 16.7], [10.12, 3.09, 17.77], [5.65, 0.54, 18.48], [7.86, 1.83, 19.46], [10.1, 3.1, 20.4], [5.65, 0.53, 21.28], [7.87, 1.81, 22.21], [10.1, 3.09, 23.12], [5.64, 0.52, 24.02], [7.86, 1.8, 24.96], [9.96, 5.92, 2.86], [7.74, 4.62, 3.8], [12.18, 7.2, 4.69], [9.95, 5.91, 5.61], [7.72, 4.62, 6.53], [12.18, 7.19, 7.45], [9.94, 5.9, 8.36], [7.71, 4.61, 9.26], [12.16, 7.18, 10.17], [9.94, 5.9, 11.11], [7.71, 4.58, 12.02], [12.21, 7.18, 12.83], [9.97, 5.86, 13.87], [11.95, 7.08, 15.32], [7.59, 4.5, 14.9], [10.1, 5.66, 16.71], [12.38, 6.95, 17.76], [7.88, 4.39, 18.54], [10.11, 5.69, 19.45], [12.32, 6.96, 20.39], [7.88, 4.38, 21.28], [10.1, 5.66, 22.21], [12.32, 6.95, 23.12], [7.86, 4.38, 24.02], [10.09, 5.66, 24.95], [1.13, 0.58, 15.28]]}, "run_times": ["search for forms and paths on the learned potential PET-MAD, 39 runs (119 to 129 atoms): 2 to 3,852 s each on 8 vCPUs (AMD EPYC, AMD EPYC 9755, Intel Xeon).", "search for forms and paths on the learned potential PET-MAD, 3 runs (119 to 121 atoms): 39 to 3,870 s each on 16 vCPUs (AMD EPYC, AMD EPYC 9755).", "force constants on the learned potential PET-MAD, from which DFT's optimiser starts, 27 runs (119 to 121 atoms): 24 to 198 s each on 8 vCPUs (AMD EPYC, AMD EPYC 9755, Intel Xeon).", "r²SCAN relaxations of forms, paths and saddles in the DFT code, 38 runs (119 to 121 atoms): 10 to 289 s each on one H100.", "r²SCAN single point, with a search for lower electronic states, in the DFT code, 24 runs (119 to 128 atoms): 33 to 54 s each on one H100.", "PBEsol stresses of the perfect crystal, for its lattice, in the DFT code (1 atoms): 5 s on 16 vCPUs (AMD EPYC).", "PBEsol single point, with a search for lower electronic states, in the DFT code, 14 runs (119 to 128 atoms): 19 to 43 s each on one H100.", "RPBE stresses of the perfect crystal, for its lattice, in the DFT code (1 atoms): 4 s on 16 vCPUs (AMD EPYC).", "RPBE single point, with a search for lower electronic states, in the DFT code, 14 runs (119 to 128 atoms): 15 to 28 s each on one H100.", "r²SCAN single point, with a search for lower electronic states, in the DFT code, 2 runs (120 to 128 atoms): 265 to 537 s each on 16 vCPUs (AMD EPYC).", "PBEsol single point, with a search for lower electronic states, in the DFT code, 2 runs (120 to 128 atoms): 143 to 201 s each on 16 vCPUs (AMD EPYC).", "RPBE single point, with a search for lower electronic states, in the DFT code, 2 runs (120 to 128 atoms): 108 to 193 s each on 16 vCPUs (AMD EPYC).", "r²SCAN relaxations of forms, paths and saddles in the DFT code, 5 runs (127 to 128 atoms): 363 to 1,243 s each on 8 vCPUs (AMD EPYC 9755)."]}